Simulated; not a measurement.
{"formula": "Bi2HgF12", "space_group": "P-1", "property": "band gap", "method": {"name": "HSE06, without phonons or spin–orbit coupling, but for the values that name the coupling", "program": "dft", "known_error": "In our tests on 150 semiconductors to which it gave 1 to 4 eV, HSE06 missed the measured gap by 0.3 eV on average, and was up to about 1 eV too narrow in ionic ones."}, "notes": ["The change that spin–orbit coupling makes to the gap is from HSE06 made self-consistent with it.", "In our tests on 16 gaps under 4 eV, HSE06 with the coupling was 0.2 eV narrower than measured on average, and it can be 1 eV narrower in an ionic crystal."], "values": {"band_gap_eV": 3.54, "gap_type": "direct", "valence_top_at": "Γ", "conduction_bottom_at": "Γ", "least_direct_gap_eV": 3.54, "band_gap_with_spin_orbit_eV": 3.43, "least_direct_gap_with_spin_orbit_eV": 3.43}, "structure": {"cell": {"a": 5.04, "b": 5.603, "c": 8.808, "alpha": 102.97, "beta": 92.12, "gamma": 114.78}, "sites": [["Bi", "2i", 0.236, 0.4717, 0.7168], ["Hg", "1a", 0, 0, 0], ["F", "2i", 0.1856, 0.7322, 0.6139], ["F", "2i", 0.1853, 0.7627, 0.2815], ["F", "2i", 0.2284, 0.7207, 0.927], ["F", "2i", 0.3158, 0.2591, 0.8612], ["F", "2i", 0.3047, 0.243, 0.5332], ["F", "2i", 0.3182, 0.2913, 0.2248]], "relaxed_in": "r²SCAN+rVV10", "starting_structure": "a guess, made by putting other elements into another crystal's structure, and relaxing or resizing it with learned potentials"}, "ground_state": {"method": "r²SCAN+rVV10", "program": "dft", "energy_above_hull_meV_per_atom": 0, "band_gap_eV": 2.27, "band_gap_with_spin_orbit_eV": 2.15, "magnetic_order": "none"}, "run_times": {"this_property": ["HSE06 single point with band energies, 2 runs (15 atoms): 11 s (18 k-points, bands at 1 k-point) and 22 s (60 k-points, bands at 6 k-points) on 16 vCPUs.", "HSE06+SOC single point with band energies (15 atoms, 18 k-points, bands at 1 k-point): 42 s on 16 vCPUs (AMD EPYC).", "Together these used 20 vCPU-minutes."]}}